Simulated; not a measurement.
{"formula": "Sr2TiO(AsO4)2", "space_group": "Cc", "property": "band gap", "method": {"name": "HSE06, without phonons or spin–orbit coupling, but for the values that name the coupling", "program": "dft"}, "notes": ["Coordinates of k are in the reciprocal axes of the conventional cell."], "structure": {"cell": {"a": 7.547, "b": 16.339, "c": 6.905, "beta": 120.26}, "sites": [["Sr", "4a", 0, 0.0478, 0], ["Sr", "4a", 0.0022, 0.3757, 0.5009], ["Ti", "4a", 0.2312, 0.2466, 0.232], ["As", "4a", 0.0016, 0.1611, 0.5021], ["As", "4a", 0.0012, 0.4241, 0.0013], ["O", "4a", 0.004, 0.211, 0.0076], ["O", "4a", 0.1171, 0.1016, 0.7302], ["O", "4a", 0.1387, 0.3621, 0.2304], ["O", "4a", 0.1701, 0.2253, 0.4808], ["O", "4a", 0.1723, 0.4813, 0.9796], ["O", "4a", 0.3305, 0.0198, 0.5262], ["O", "4a", 0.3347, 0.2732, 0.02], ["O", "4a", 0.3663, 0.1369, 0.2704], ["O", "4a", 0.3856, 0.3991, 0.7755]], "relaxed_in": "r²SCAN", "starting_structure": "a guess, made by putting other elements into another crystal's structure, and relaxing or resizing it with learned potentials"}, "values": {"band_gap_eV": 4.8, "gap_type": "indirect, but nearly direct", "valence_top_at": "zone-boundary point k = (0, 1, 0)", "conduction_bottom_at": "Γ", "least_direct_gap_eV": 4.82, "least_direct_gap_at": "Γ", "band_gap_with_spin_orbit_eV": 4.8}, "ground_state": {"method": "r²SCAN", "program": "dft", "energy_above_hull_meV_per_atom": 0, "band_gap_eV": 3.53, "magnetic_order": "none"}, "notes_on_the_results": {"notes": ["Spin–orbit coupling doesn't change the gap in r²SCAN on this structure, and so is taken not to change HSE06's."], "on_the_method": {"known_error": "In our tests on 35 oxides of early transition metals to which it gave over 4 eV, HSE06's gap was always wider than the measured one, mostly an edge of absorption, by 1.0 eV on average."}}, "run_times": {"this_property": ["HSE06 single point with band energies (28 atoms, 20 k-points, bands at 5 k-points): 86 s on 16 vCPUs (AMD EPYC).", "r²SCAN+SOC single point with band energies (28 atoms, 36 k-points, with a search for the band edges over many further k-points): 1.9 min on 16 vCPUs (AMD EPYC).", "Together these used 53 vCPU-minutes.", "Of these, the runs added for a study of the band edges with spin–orbit coupling (methods run: r²SCAN+SOC) used 30 vCPU-minutes.", "A calculation may also rest on runs that weren't added for it."]}}